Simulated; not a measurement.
{"series": "Adsorption of trimethylsilyl compounds, Me3SiX, on Si(100)-(2×1), with one OH and one H on each dimer, and every OH on the same side of the row, beyond DFT", "what_changes": "the group X", "about": "These values are gathered from the members' own records, and the series may have further members that aren't given here. A pair of members is compared in the methods that have both. The methods disagree on it if two put it in opposite orders, each by more than any stated margin, and it's otherwise too close to tell if one is within that margin. Signs are counted likewise. A percentage is null where the mean size is within the margin. Agreement between methods doesn't show that they're right.", "quantities": [{"quantity": "adsorption energy, in eV", "methods_and_checks": ["Plane-wave PAW DFT, with one adsorbate in a periodic slab's cell. A learned potential proposed the poses, r²SCAN+rVV10 relaxed the best, and the other functionals took its lowest structure, which they relaxed again on metals and left as it was elsewhere, so another form may be lower in them. Each value is for the lowest structure found in which the adsorbate stays whole, counted from the clean slab and the free adsorbate, and is negative for binding. A member that reacted in every start, or in effect in its lowest structure, is missing. Reactions weren't searched for and no barrier was calculated, so a member with no remark on a lower product may be only metastable too. Members can also differ in their cell, as each one's coverage shows, and unlike surfaces in their slab's thickness and in how fully they're ended. The methods beyond DFT are single points on r²SCAN+rVV10's structures. The RPA takes the whole slab and PBEsol's orbitals, and rSE adds renormalised single excitations. A CCSD(T)-corrected value is RPA+rSE's on the slab, or failing that r²SCAN+rVV10's, plus CCSD(T)'s difference from it on a capped cluster."], "members": [{"member": "SiMe3Cl", "note": "0.8 per nm²; hydrogen-bonded; counted from a metastable form of the clean slab; in r²SCAN+rVV10 its class is unchecked against measurements; in CCSD(T) its class is unchecked against measurements", "CCSD(T)-corrected": -0.41, "RPA+rSE": -0.48, "RPA": -0.33, "r²SCAN+rVV10": -0.47, "rev-vdW-DF2": -0.46, "RPBE-D3": -0.46, "HSE06-D3": -0.53, "ωB97M-V": -0.49}, {"member": "SiMe3(OMe)", "note": "0.8 per nm²; hydrogen-bonded; counted from a metastable form of the clean slab; in r²SCAN+rVV10 its class is unchecked against measurements; in CCSD(T) its class is unchecked against measurements", "CCSD(T)-corrected": -0.66, "RPA+rSE": -0.71, "RPA": -0.57, "r²SCAN+rVV10": -0.71, "rev-vdW-DF2": -0.69, "RPBE-D3": -0.66, "HSE06-D3": -0.75, "ωB97M-V": -0.71}, {"member": "SiMe3(NMe2)", "note": "0.8 per nm²; hydrogen-bonded; counted from a metastable form of the clean slab; in r²SCAN+rVV10 its class is unchecked against measurements; in CCSD(T) its class is unchecked against measurements", "CCSD(T)-corrected": -0.73, "RPA+rSE": -0.8, "RPA": -0.62, "r²SCAN+rVV10": -0.82, "rev-vdW-DF2": -0.82, "RPBE-D3": -0.77, "HSE06-D3": -0.85, "ωB97M-V": -0.79}], "agreement": {"margin": 0.05, "all methods": {"on_each_member's_sign": {"agree": 3, "disagree": 0}, "on_each_pair's_order": {"agree": 2, "disagree": 0, "too_close_to_tell": 1}}, "RPA+rSE against CCSD(T)-corrected": {"on_each_member's_sign": {"agree": 3, "disagree": 0}, "on_each_pair's_order": {"agree": 3, "disagree": 0}, "mean_difference": -0.0633, "mean_absolute_difference_as_percent_of_the_mean_size": 10.6, "mean_absolute_difference_in_changes_between_members_as_percent_of_their_mean_size": 6.3}, "RPA against CCSD(T)-corrected": {"on_each_member's_sign": {"agree": 3, "disagree": 0}, "on_each_pair's_order": {"agree": 2, "disagree": 0, "too_close_to_tell": 1}, "mean_difference": 0.0933, "mean_absolute_difference_as_percent_of_the_mean_size": 15.6, "mean_absolute_difference_in_changes_between_members_as_percent_of_their_mean_size": 9.4}, "r²SCAN+rVV10 against CCSD(T)-corrected": {"on_each_member's_sign": {"agree": 3, "disagree": 0}, "on_each_pair's_order": {"agree": 3, "disagree": 0}, "mean_difference": -0.0667, "mean_absolute_difference_as_percent_of_the_mean_size": 11.1, "mean_absolute_difference_in_changes_between_members_as_percent_of_their_mean_size": 12.5}, "rev-vdW-DF2 against CCSD(T)-corrected": {"on_each_member's_sign": {"agree": 3, "disagree": 0}, "on_each_pair's_order": {"agree": 3, "disagree": 0}, "mean_difference": -0.0567, "mean_absolute_difference_as_percent_of_the_mean_size": 9.4, "mean_absolute_difference_in_changes_between_members_as_percent_of_their_mean_size": 18.8}, "RPBE-D3 against CCSD(T)-corrected": {"on_each_member's_sign": {"agree": 3, "disagree": 0}, "on_each_pair's_order": {"agree": 3, "disagree": 0}, "mean_difference": -0.03, "mean_absolute_difference_as_percent_of_the_mean_size": 5.0, "mean_absolute_difference_in_changes_between_members_as_percent_of_their_mean_size": 15.6}, "HSE06-D3 against CCSD(T)-corrected": {"on_each_member's_sign": {"agree": 3, "disagree": 0}, "on_each_pair's_order": {"agree": 3, "disagree": 0}, "mean_difference": -0.11, "mean_absolute_difference_as_percent_of_the_mean_size": 18.3, "mean_absolute_difference_in_changes_between_members_as_percent_of_their_mean_size": 9.4}, "ωB97M-V against CCSD(T)-corrected": {"on_each_member's_sign": {"agree": 3, "disagree": 0}, "on_each_pair's_order": {"agree": 3, "disagree": 0}, "mean_difference": -0.0633, "mean_absolute_difference_as_percent_of_the_mean_size": 10.6, "mean_absolute_difference_in_changes_between_members_as_percent_of_their_mean_size": 9.4}}}]}